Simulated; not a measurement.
{"material": "Fd-3m La₂Hf₂O₇(110) on Fd-3m Si(110)", "family": "junctions of semiconductors and insulators", "design": {"substrate": "Si", "film": "La2Hf2O7", "fit": 1}, "method": "One abrupt interface between two stoichiometric slabs in vacuum, at 0 K, with the film strained to the substrate. Indices are on the axes of each space group's standard setting. Each crystal was relaxed beforehand in r²SCAN+rVV10 in VASP. The learned potential PET-MAD ranked its faces and endings, and with D3 chose the arrangement, and but for magnetic metals and some other magnets set the film's thinning and inner displacements and each slab's far face, which DFT holds as they are. r²SCAN+rVV10 in our DFT code (PAW, 480 eV, dipole correction) relaxed up to 6 Å on each side of the interface, and the same atoms of each slab alone, for up to three pairs of endings. The values are those of the pair with the highest work of separation less the cost of its two cuts, which is the potential's less what the bare slabs gain in DFT. Band edges are those of the unstrained bulk crystals in HSE06, plus any spin–orbit shift from r²SCAN in VASP, lined up by the atoms' potentials in each slab's middle, and followed to the interface along any field there.", "check_against_measurements": {"summary": "The valence offsets were compared with published measurements on 103 pairs, whatever face was measured, and the conduction offsets on 40, many of them derived from measured gaps. They were 0.91 and 0.93 eV off (root mean square). Half of the valence offsets were within 0.38 eV, but 19 missed by over 1 eV, and the worst by 3.9 eV. Sorted afterwards, those with a face that is said to be made neutral by a partly filled plane, or with a warning of a field, did no better than predicting no change, and those with a gap of over 6 eV were about 1.2 eV off. The work and the dipole are unchecked. About a fifth of the library was added after this comparison: most of its magnets, ordered alloys and semimetals, every crystal of over 24 atoms, and those with Pr, Nd or a noble gas.", "properties": {"valence offset": {"bar": "missed, with a mean error in a change of 0.92 eV, against a bar of 0.35 and 1.76 for predicting no change", "least_change_taken_as_resolved": "0.95 eV"}, "conduction offset": {"bar": "missed, with a mean error in a change of 0.70 eV, against a bar of 0.35 and 1.42 for predicting no change", "least_change_taken_as_resolved": "0.95 eV"}}}, "known_limit": "Our DFT code often warns that a k-mesh, which is shifted off Γ, lacks the crystal's symmetry. For 107 bulk crystals with that warning, the HSE06 gaps were within 0.1 eV of VASP's. Its effect on the slabs is untested.", "warnings": ["Nothing tests how far the two crystals would react in time, or whether this interface could be grown. Other faces, endings or oxygen contents can give very different values."], "caution": "Some of these results are doubtful; see the notes after them.", "substrate": {"formula": "Si", "space_group": "Fd-3m", "lattice_lengths_A": [5.431, 5.431, 5.431], "face": "(110)", "cells_in_the_ending": 1, "outer_planes_before_relaxing": "Si₂, Si₂ at 1.9 Å", "hse06_gap_eV": 1.12, "r2scan_rvv10_gap_without_spin_orbit_coupling_eV": 0.72, "spin_orbit_coupling_included": false, "bare_ionisation_energy_eV": 5.53, "bare_electron_affinity_eV": 4.41}, "film": {"formula": "La2Hf2O7", "space_group": "Fd-3m", "lattice_lengths_A": [10.736, 10.736, 10.736], "face": "(110)", "cells_in_the_ending": 1, "outer_planes_before_relaxing": "O₂, LaHf at 0.3 Å, O₂ at 0.7 Å, La₂Hf₂O₆ at 2.2 Å (the cut goes through a plane of O₄, and leaves it partly filled, with O₂)", "on_the_relaxed_bare_face": "each element's outermost atom lies at a depth of 0.0 Å for O, 0.2 Å for La and 0.3 Å for Hf", "note": "The lattice lengths are the unstrained crystal's, and the bare levels the strained film's.", "hse06_gap_eV": 5.9, "r2scan_rvv10_gap_without_spin_orbit_coupling_eV": 4.76, "spin_orbit_coupling_included": true, "bare_ionisation_energy_eV": 6.71, "bare_electron_affinity_eV": 0.81}, "fit": "1 cell of La₂Hf₂O₇(110) on 4 of Si(110), with [1-10] along [1-10], in 83.4 Å² and 214 atoms; the film is strained by +1.2% and +1.2% in the plane and −0.7% along its normal", "values": {"valence_offset_eV": -3.13, "conduction_offset_eV": 1.65, "work_of_separation_J_per_m2": 1.24, "shortest_distance_across_A": 1.7, "interface_dipole_eV": -1.95, "alignment": "straddling (type I), with the lower conduction edge in Si and the higher valence edge in Si"}, "standard_errors": {}, "definitions": {"valence_offset_eV": "The film's valence edge less the substrate's.", "conduction_offset_eV": "The film's conduction edge less the substrate's.", "work_of_separation_J_per_m2": "The energy to part the interface into two relaxed slabs, with the film still strained.", "shortest_distance_across_A": "The shortest distance between an atom of the substrate and one of the film.", "interface_dipole_eV": "How far joining raises the film's levels against the substrate's, from where a common vacuum level puts them."}, "search": ["the learned potential PET-MAD, with D3's dispersion, relaxed 32 placings, and has a work of separation of 1.25 J/m² for this one", "Si ends, before relaxing and in one cell of its face, in Si₂, Si₂ at 1.9 Å", "La₂Hf₂O₇ ends, before relaxing and in one cell of its face, in O₂, LaHf at 0.3 Å, O₂ at 0.7 Å, La₂Hf₂O₆ at 2.2 Å (the cut goes through a plane of O₄, and leaves it partly filled, with O₂)", "the far face of Si, away from the interface, is capped with hydrogen, which the count of atoms includes"], "other_endings": [], "bonding": "shortest distance across 1.70 Å (O–Si, the film's atom first); contacts within 1.17 times their covalent radii and 0.7 Å of both atoms' shortest: O–Si 2.4 per nm² at 1.70–1.71 Å, Hf–Si 1.2 per nm² at 2.95 Å, La–Si 2.4 per nm² at 3.07–3.64 Å", "structure": {"cell_A": [[7.681, 0.0, 0.0], [0.0, 10.862, 0.0], [0.0, 0.0, 57.6]], "symbols": "Si Si Si Si Si Si Si Si Si Si Si Si Si Si Si Si Si Si Si Si Si Si Si Si H H Si Si Si Si Si Si Si Si Si Si Si Si Si Si Si Si Si Si Si Si Si Si Si Si H H Si Si Si Si Si Si Si Si Si Si Si Si Si Si Si Si Si Si Si Si Si Si Si Si H H Si Si Si Si Si Si Si Si Si Si Si Si Si Si Si Si Si Si Si Si Si Si Si Si H H O O La Hf O O La La Hf Hf O O O O O O O O O O La La Hf Hf O O O O La La Hf Hf O O O O O O O O O O La La Hf Hf O O O O La La Hf Hf O O O O O O O O O O La La Hf Hf O O O O La La Hf Hf O O O O O O O O O O La La Hf Hf O O O O La La Hf Hf O O O O O O O O La Hf O O", "substrate_atoms": 104, "positions_from_the_learned_potential_A": [[0.01, 1.35, 8.31], [1.93, 0.02, 8.31], [1.93, 4.08, 10.21], [0.01, 2.72, 10.21], [0.0, 1.36, 12.12], [1.92, 0.0, 12.12], [1.92, 4.07, 14.03], [0.0, 2.72, 14.03], [0.0, 1.36, 15.95], [1.92, 0.0, 15.95], [1.92, 4.07, 17.87], [0.0, 2.72, 17.87], [0.0, 1.36, 19.79], [1.92, 0.0, 19.79], [1.92, 4.07, 21.71], [0.0, 2.72, 21.71], [0.0, 1.36, 23.64], [1.92, 0.0, 23.64], [1.91, 4.1, 25.56], [0.01, 2.71, 25.56], [7.67, 1.25, 27.42], [1.92, 10.77, 27.62], [1.91, 3.97, 29.26], [7.6, 2.94, 28.96], [0.01, 2.22, 7.09], [1.93, 10.01, 7.09], [0.01, 6.79, 8.31], [1.93, 5.45, 8.31], [1.93, 9.51, 10.21], [0.01, 8.15, 10.21], [0.0, 6.79, 12.12], [1.92, 5.44, 12.12], [1.92, 9.5, 14.03], [0.0, 8.15, 14.03], [0.0, 6.79, 15.95], [1.92, 5.43, 15.95], [1.92, 9.5, 17.87], [0.0, 8.15, 17.87], [0.0, 6.79, 19.79], [1.92, 5.43, 19.79], [1.92, 9.5, 21.71], [0.0, 8.15, 21.71], [0.0, 6.79, 23.64], [1.92, 5.43, 23.64], [1.92, 9.52, 25.59], [0.0, 8.15, 25.56], [7.65, 6.86, 27.52], [1.9, 5.51, 27.46], [1.92, 9.56, 29.68], [7.57, 8.34, 29.43], [0.01, 7.65, 7.09], [1.93, 4.58, 7.09], [3.85, 1.35, 8.31], [5.77, 0.02, 8.31], [5.77, 4.08, 10.21], [3.85, 2.72, 10.21], [3.84, 1.36, 12.12], [5.76, 0.0, 12.12], [5.76, 4.07, 14.03], [3.84, 2.72, 14.03], [3.84, 1.36, 15.95], [5.76, 0.0, 15.95], [5.76, 4.07, 17.87], [3.84, 2.72, 17.87], [3.84, 1.36, 19.79], [5.76, 0.0, 19.79], [5.76, 4.07, 21.71], [3.84, 2.72, 21.71], [3.84, 1.36, 23.64], [5.76, 0.0, 23.64], [5.76, 4.05, 25.54], [3.82, 2.71, 25.56], [3.84, 1.25, 27.42], [5.75, 10.79, 27.47], [5.75, 4.23, 29.43], [3.91, 2.94, 28.95], [3.85, 2.22, 7.09], [5.77, 10.01, 7.09], [3.85, 6.79, 8.31], [5.77, 5.45, 8.31], [5.77, 9.51, 10.21], [3.85, 8.15, 10.21], [3.84, 6.79, 12.12], [5.76, 5.44, 12.12], [5.76, 9.5, 14.03], [3.84, 8.15, 14.03], [3.84, 6.79, 15.95], [5.76, 5.43, 15.95], [5.76, 9.5, 17.87], [3.84, 8.15, 17.87], [3.84, 6.79, 19.79], [5.76, 5.43, 19.79], [5.76, 9.5, 21.71], [3.84, 8.15, 21.71], [3.84, 6.79, 23.64], [5.76, 5.43, 23.64], [5.76, 9.48, 25.53], [3.83, 8.15, 25.56], [3.85, 6.83, 27.51], [5.76, 5.46, 27.41], [5.73, 9.78, 29.56], [3.92, 8.31, 29.4], [3.85, 7.65, 7.09], [5.77, 4.58, 7.09], [4.07, 7.71, 50.5], [7.46, 7.72, 50.51], [1.93, 6.28, 50.29], [5.77, 6.6, 50.18], [7.25, 5.07, 49.96], [4.27, 5.07, 49.96], [0.03, 9.16, 48.54], [3.82, 9.16, 48.55], [7.6, 3.9, 48.36], [3.93, 3.9, 48.36], [1.92, 7.58, 48.5], [5.76, 10.35, 48.41], [5.76, 3.01, 48.38], [1.93, 4.46, 48.62], [5.77, 7.29, 48.37], [1.92, 10.67, 48.46], [7.36, 5.13, 46.85], [0.39, 2.34, 47.07], [3.46, 2.34, 47.07], [4.17, 5.13, 46.85], [5.76, 1.01, 46.75], [1.92, 6.57, 46.48], [5.76, 6.52, 46.48], [1.92, 0.92, 46.71], [4.17, 7.78, 46.21], [3.5, 10.52, 46.2], [0.35, 10.52, 46.2], [7.35, 7.78, 46.21], [3.84, 3.72, 44.69], [0.0, 3.72, 44.69], [3.84, 9.15, 44.69], [0.0, 9.16, 44.69], [5.77, 2.38, 44.69], [1.92, 5.07, 44.69], [1.92, 8.29, 44.69], [5.76, 10.02, 44.7], [1.92, 1.89, 44.69], [5.76, 5.56, 44.69], [3.49, 10.52, 43.15], [4.2, 7.8, 43.15], [7.33, 7.79, 43.15], [0.35, 10.52, 43.14], [1.92, 6.44, 42.81], [5.76, 1.01, 42.81], [1.92, 1.01, 42.81], [5.77, 6.44, 42.81], [0.35, 2.36, 42.47], [7.33, 5.09, 42.47], [4.2, 5.09, 42.47], [3.49, 2.36, 42.46], [0.0, 9.15, 40.92], [3.84, 9.16, 40.92], [0.0, 3.72, 40.92], [3.85, 3.73, 40.92], [1.93, 7.81, 40.92], [5.76, 10.5, 40.92], [5.76, 2.86, 40.92], [1.92, 4.59, 40.93], [5.77, 7.32, 40.92], [1.92, 0.13, 40.92], [7.33, 5.09, 39.38], [0.36, 2.36, 39.38], [3.49, 2.36, 39.38], [4.19, 5.08, 39.38], [5.76, 1.01, 39.04], [1.92, 6.44, 39.04], [5.76, 6.44, 39.04], [1.92, 1.01, 39.04], [4.19, 7.79, 38.7], [3.49, 10.52, 38.7], [0.36, 10.52, 38.7], [7.33, 7.79, 38.7], [3.82, 3.68, 37.23], [0.03, 3.67, 37.21], [3.87, 9.19, 37.17], [7.67, 9.18, 37.17], [5.76, 2.36, 37.13], [1.93, 5.08, 37.14], [1.92, 8.3, 37.15], [5.77, 10.0, 37.19], [1.91, 1.87, 37.13], [5.77, 5.62, 37.14], [3.5, 10.56, 35.7], [4.21, 7.78, 35.66], [7.35, 7.82, 35.57], [0.33, 10.48, 35.59], [2.01, 6.66, 35.36], [5.69, 0.95, 35.15], [1.92, 0.9, 35.19], [5.77, 6.55, 35.31], [0.34, 2.28, 34.9], [7.38, 5.1, 35.05], [4.14, 5.12, 35.03], [3.47, 2.29, 34.88], [0.04, 9.24, 33.35], [3.75, 9.32, 32.86], [7.6, 3.8, 33.63], [3.91, 3.82, 33.6], [1.96, 7.66, 33.24], [5.71, 10.28, 33.49], [5.75, 2.95, 33.48], [1.91, 4.24, 33.24], [5.75, 7.24, 33.3], [1.94, 10.7, 33.42], [7.32, 5.08, 32.09], [4.17, 5.1, 32.07], [1.89, 6.02, 31.53], [5.75, 6.24, 31.58], [4.09, 7.44, 30.86], [7.4, 7.4, 30.83]], "relaxed_positions_A": [[0.01, 1.35, 8.31], [1.93, 0.02, 8.31], [1.93, 4.08, 10.21], [0.01, 2.72, 10.21], [0.0, 1.36, 12.12], [1.92, 0.0, 12.12], [1.92, 4.07, 14.03], [0.0, 2.72, 14.03], [0.0, 1.36, 15.95], [1.92, 0.0, 15.95], [1.92, 4.07, 17.87], [0.0, 2.72, 17.87], [0.0, 1.36, 19.79], [1.92, 0.0, 19.79], [1.92, 4.07, 21.71], [0.0, 2.72, 21.71], [0.0, 1.36, 23.64], [1.92, 0.0, 23.64], [1.92, 4.14, 25.59], [0.02, 2.74, 25.55], [7.67, 1.22, 27.39], [1.92, 10.77, 27.6], [1.93, 3.98, 29.29], [7.61, 2.97, 28.84], [0.01, 2.22, 7.09], [1.93, 10.01, 7.09], [0.01, 6.79, 8.31], [1.93, 5.45, 8.31], [1.93, 9.51, 10.21], [0.01, 8.15, 10.21], [0.0, 6.79, 12.12], [1.92, 5.44, 12.12], [1.92, 9.5, 14.03], [0.0, 8.15, 14.03], [0.0, 6.79, 15.95], [1.92, 5.43, 15.95], [1.92, 9.5, 17.87], [0.0, 8.15, 17.87], [0.0, 6.79, 19.79], [1.92, 5.43, 19.79], [1.92, 9.5, 21.71], [0.0, 8.15, 21.71], [0.0, 6.79, 23.64], [1.92, 5.43, 23.64], [1.92, 9.51, 25.59], [0.01, 8.14, 25.57], [7.66, 6.9, 27.58], [1.91, 5.54, 27.5], [1.93, 9.62, 29.68], [7.58, 8.38, 29.47], [0.01, 7.65, 7.09], [1.93, 4.58, 7.09], [3.85, 1.35, 8.31], [5.77, 0.02, 8.31], [5.77, 4.08, 10.21], [3.85, 2.72, 10.21], [3.84, 1.36, 12.12], [5.76, 0.0, 12.12], [5.76, 4.07, 14.03], [3.84, 2.72, 14.03], [3.84, 1.36, 15.95], [5.76, 0.0, 15.95], [5.76, 4.07, 17.87], [3.84, 2.72, 17.87], [3.84, 1.36, 19.79], [5.76, 0.0, 19.79], [5.76, 4.07, 21.71], [3.84, 2.72, 21.71], [3.84, 1.36, 23.64], [5.76, 0.0, 23.64], [5.77, 4.08, 25.55], [3.82, 2.74, 25.55], [3.85, 1.23, 27.38], [5.76, 10.77, 27.47], [5.76, 4.22, 29.43], [3.92, 2.96, 28.84], [3.85, 2.22, 7.09], [5.77, 10.01, 7.09], [3.85, 6.79, 8.31], [5.77, 5.45, 8.31], [5.77, 9.51, 10.21], [3.85, 8.15, 10.21], [3.84, 6.79, 12.12], [5.76, 5.44, 12.12], [5.76, 9.5, 14.03], [3.84, 8.15, 14.03], [3.84, 6.79, 15.95], [5.76, 5.43, 15.95], [5.76, 9.5, 17.87], [3.84, 8.15, 17.87], [3.84, 6.79, 19.79], [5.76, 5.43, 19.79], [5.76, 9.5, 21.71], [3.84, 8.15, 21.71], [3.84, 6.79, 23.64], [5.76, 5.43, 23.64], [5.76, 9.47, 25.54], [3.83, 8.14, 25.57], [3.87, 6.86, 27.56], [5.77, 5.49, 27.42], [5.74, 9.85, 29.61], [3.93, 8.35, 29.42], [3.85, 7.65, 7.09], [5.77, 4.58, 7.09], [4.06, 7.72, 50.49], [7.45, 7.73, 50.5], [1.93, 6.29, 50.28], [5.76, 6.6, 50.17], [7.25, 5.08, 49.95], [4.27, 5.08, 49.95], [0.02, 9.17, 48.53], [3.81, 9.17, 48.54], [7.59, 3.9, 48.35], [3.93, 3.9, 48.35], [1.92, 7.59, 48.49], [5.76, 10.36, 48.4], [5.76, 3.01, 48.37], [1.92, 4.47, 48.61], [5.76, 7.3, 48.36], [1.92, 10.67, 48.45], [7.36, 5.14, 46.84], [0.38, 2.34, 47.06], [3.46, 2.34, 47.06], [4.16, 5.13, 46.84], [5.76, 1.02, 46.74], [1.92, 6.58, 46.47], [5.76, 6.53, 46.47], [1.92, 0.93, 46.7], [4.17, 7.78, 46.2], [3.49, 10.53, 46.19], [0.35, 10.53, 46.19], [7.35, 7.78, 46.2], [3.84, 3.73, 44.68], [-0.0, 3.73, 44.68], [3.84, 9.16, 44.68], [-0.0, 9.16, 44.68], [5.76, 2.38, 44.68], [1.92, 5.08, 44.68], [1.92, 8.3, 44.68], [5.76, 10.03, 44.69], [1.92, 1.89, 44.68], [5.76, 5.57, 44.68], [3.49, 10.52, 43.14], [4.19, 7.8, 43.14], [7.33, 7.8, 43.14], [0.35, 10.52, 43.13], [1.92, 6.45, 42.8], [5.76, 1.02, 42.8], [1.92, 1.02, 42.8], [5.76, 6.45, 42.8], [0.35, 2.37, 42.46], [7.33, 5.09, 42.46], [4.19, 5.09, 42.46], [3.49, 2.37, 42.45], [-0.0, 9.16, 40.91], [3.84, 9.16, 40.91], [-0.0, 3.73, 40.91], [3.84, 3.73, 40.91], [1.92, 7.82, 40.91], [5.76, 10.51, 40.91], [5.76, 2.87, 40.91], [1.92, 4.6, 40.92], [5.76, 7.32, 40.91], [1.92, 0.14, 40.91], [7.33, 5.09, 39.37], [0.35, 2.37, 39.37], [3.49, 2.37, 39.37], [4.19, 5.09, 39.36], [5.76, 1.02, 39.03], [1.92, 6.45, 39.03], [5.76, 6.45, 39.03], [1.92, 1.01, 39.03], [4.19, 7.8, 38.69], [3.49, 10.52, 38.69], [0.35, 10.52, 38.69], [7.33, 7.8, 38.69], [3.81, 3.68, 37.2], [0.02, 3.69, 37.18], [3.86, 9.2, 37.14], [7.67, 9.19, 37.15], [5.75, 2.37, 37.12], [1.93, 5.09, 37.13], [1.92, 8.31, 37.13], [5.76, 10.0, 37.18], [1.91, 1.88, 37.13], [5.77, 5.61, 37.13], [3.48, 10.57, 35.68], [4.21, 7.78, 35.66], [7.35, 7.84, 35.55], [0.31, 10.51, 35.59], [2.0, 6.64, 35.32], [5.7, 0.98, 35.13], [1.91, 0.92, 35.17], [5.77, 6.55, 35.3], [0.35, 2.31, 34.89], [7.37, 5.12, 35.02], [4.16, 5.12, 35.01], [3.46, 2.31, 34.86], [0.01, 9.22, 33.35], [3.73, 9.36, 32.84], [7.61, 3.82, 33.6], [3.91, 3.83, 33.58], [1.96, 7.71, 33.24], [5.69, 10.29, 33.48], [5.75, 2.97, 33.49], [1.92, 4.36, 33.31], [5.77, 7.24, 33.3], [1.91, 10.74, 33.39], [7.32, 5.08, 32.04], [4.18, 5.1, 32.03], [1.9, 6.07, 31.53], [5.76, 6.27, 31.56], [4.09, 7.48, 30.88], [7.42, 7.45, 30.88]], "largest_force_eV_per_A": 0.06}, "notes_on_the_results": {"warnings": ["Alone, the slab of Si has states deep in its gap, as a face that isn't fully reconstructed does. Its bare levels, the dipole and the work may therefore be far from a real surface's, and so may the line-up where the crystals hardly bond.", "La₂Hf₂O₇'s bare levels, and so the dipole, are those of its partly filled plane, and may be far from a real surface's. So may the line-up, where the crystals hardly bond."]}, "run_times": ["structure search with the learned potential PET-MAD and D3 (214 atoms): 894 s on 16 vCPUs (AMD EPYC).", "r²SCAN+rVV10 potentials and edges of a bulk crystal in our DFT code, 2 runs (2 to 22 atoms): 5 to 9 s each on 16 vCPUs (AMD EPYC, Intel Xeon).", "HSE06 band edges of a bulk crystal in our DFT code (2 atoms): 6 s on 16 vCPUs (Intel Xeon).", "HSE06 band edges of a bulk crystal in our DFT code (22 atoms): 20 s on 60 vCPUs (AMD EPYC).", "r²SCAN+rVV10 relaxation of a slab in our DFT code, 3 runs (104 to 214 atoms): 74 to 639 s each on 16 vCPUs (AMD EPYC).", "r²SCAN+rVV10 single point of a slab in our DFT code, 3 runs (104 to 214 atoms): 33 to 215 s each on 16 vCPUs (AMD EPYC)."]}